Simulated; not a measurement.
{"material": "F-43m GaSb(111)A on P6₃/mmc WSe₂(0001)", "family": "junctions of semiconductors and insulators", "design": {"substrate": "WSe2", "film": "GaSb", "fit": 1}, "method": "One abrupt interface between two stoichiometric slabs in vacuum, at 0 K, with the film strained to the substrate. Indices are on the axes of each space group's standard setting. Each crystal was relaxed beforehand in r²SCAN+rVV10 in VASP. The learned potential PET-MAD ranked its faces and endings, and with D3 chose the arrangement, and but for magnetic metals and some other magnets set the film's thinning and inner displacements and each slab's far face, which DFT holds as they are. r²SCAN+rVV10 in our DFT code (PAW, 480 eV, dipole correction) relaxed up to 6 Å on each side of the interface, and the same atoms of each slab alone, for up to three pairs of endings. The values are those of the pair with the highest work of separation less the cost of its two cuts, which is the potential's less what the bare slabs gain in DFT. Band edges are those of the unstrained bulk crystals in HSE06, plus any spin–orbit shift from r²SCAN in VASP, lined up by the atoms' potentials in each slab's middle, and followed to the interface along any field there.", "check_against_measurements": {"summary": "The valence offsets were compared with published measurements on 103 pairs, whatever face was measured, and the conduction offsets on 40, many of them derived from measured gaps. They were 0.91 and 0.93 eV off (root mean square). Half of the valence offsets were within 0.38 eV, but 19 missed by over 1 eV, and the worst by 3.9 eV. Sorted afterwards, those with a face that is said to be made neutral by a partly filled plane, or with a warning of a field, did no better than predicting no change, and those with a gap of over 6 eV were about 1.2 eV off. The work and the dipole are unchecked. About a fifth of the library was added after this comparison: most of its magnets, ordered alloys and semimetals, every crystal of over 24 atoms, and those with Pr, Nd or a noble gas.", "properties": {"valence offset": {"bar": "missed, with a mean error in a change of 0.92 eV, against a bar of 0.35 and 1.76 for predicting no change", "least_change_taken_as_resolved": "0.95 eV"}, "conduction offset": {"bar": "missed, with a mean error in a change of 0.70 eV, against a bar of 0.35 and 1.42 for predicting no change", "least_change_taken_as_resolved": "0.95 eV"}}}, "known_limit": "Our DFT code often warns that a k-mesh, which is shifted off Γ, lacks the crystal's symmetry. For 107 bulk crystals with that warning, the HSE06 gaps were within 0.1 eV of VASP's. Its effect on the slabs is untested.", "warnings": ["Nothing tests how far the two crystals would react in time, or whether this interface could be grown. Other faces, endings or oxygen contents can give very different values."], "caution": "Some of these results are doubtful; see the notes after them.", "substrate": {"formula": "WSe2", "space_group": "P6_3/mmc", "lattice_lengths_A": [3.299, 3.299, 13.083], "face": "(0001)", "cells_in_the_ending": 1, "outer_planes_before_relaxing": "Se, W at 1.7 Å", "on_the_relaxed_bare_face": "each element's outermost atom lies at a depth of 0.0 Å for Se and 1.7 Å for W", "hse06_gap_eV": 1.42, "r2scan_rvv10_gap_without_spin_orbit_coupling_eV": 1.12, "spin_orbit_coupling_included": true, "bare_ionisation_energy_eV": 5.12, "bare_electron_affinity_eV": 3.7}, "film": {"formula": "GaSb", "space_group": "F-43m", "lattice_lengths_A": [6.11, 6.11, 6.11], "face": "(111)A", "cells_in_the_ending": 4, "outer_planes_before_relaxing": "Ga₃, Sb₄ at 0.9 Å", "on_the_relaxed_bare_face": "each element's outermost atom lies at a depth of 0.0 Å for Ga and 0.0 Å for Sb", "note": "The lattice lengths are the unstrained crystal's, and the bare levels the strained film's.", "hse06_gap_eV": 0.61, "r2scan_rvv10_gap_without_spin_orbit_coupling_eV": 0.49, "spin_orbit_coupling_included": true, "bare_ionisation_energy_eV": 4.19, "bare_electron_affinity_eV": 3.57}, "fit": "4 cells of GaSb(111)A on 7 of WSe₂(0001), with [1-10] along [5-4-10], in 66.0 Å² and 140 atoms; the film is strained by +1.0% and +1.0% in the plane and −0.4% along its normal", "values": {"valence_offset_eV": 1.06, "conduction_offset_eV": 0.26, "work_of_separation_J_per_m2": 0.33, "shortest_distance_across_A": 3.46, "interface_dipole_eV": 0.13, "alignment": "staggered (type II), with the lower conduction edge in WSe₂ and the higher valence edge in GaSb"}, "standard_errors": {}, "definitions": {"valence_offset_eV": "The film's valence edge less the substrate's.", "conduction_offset_eV": "The film's conduction edge less the substrate's.", "work_of_separation_J_per_m2": "The energy to part the interface into two relaxed slabs, with the film still strained.", "shortest_distance_across_A": "The shortest distance between an atom of the substrate and one of the film.", "interface_dipole_eV": "How far joining raises the film's levels against the substrate's, from where a common vacuum level puts them."}, "search": ["the learned potential PET-MAD, with D3's dispersion, relaxed 32 placings of 2 pairs of endings, and has a work of separation of 0.42 J/m² for this one", "WSe₂ ends, before relaxing and in one cell of its face, in Se, W at 1.7 Å", "GaSb(111)A is made neutral by a partly filled outer plane, and ends, before relaxing and in 4 cells of its face, in Ga₃, Sb₄ at 0.9 Å"], "other_endings": ["in the same DFT with GaSb ending in Sb, Ga₄ at 2.6 Å, which ranks 0.53 J/m² behind: valence offset +0.45 eV, conduction offset −0.35 eV, dipole −0.02 eV and work of separation 0.13 J/m², with a bare ionisation energy of 4.65 eV for GaSb and Sb–Se nearest across (its joined cell's furthest atom, of Sb, moved 2.61 Å; less sure, for a field in a slab, a rearranged joined cell and a rearranged bare slab)"], "bonding": "shortest distance across 3.46 Å (Ga–Se, the film's atom first); contacts within 1.17 times their covalent radii and 0.7 Å of both atoms' shortest: none", "structure": {"cell_A": [[-1.65, 8.572, 0.0], [-6.599, -5.715, 0.0], [0.0, 0.0, 64.0]], "symbols": "Se W Se Se W Se Se W Se Se W Se Se W Se Se W Se Se W Se Se W Se Se W Se Se W Se Se W Se Se W Se Se W Se Se W Se Se W Se Se W Se Se W Se Se W Se Se W Se Se W Se Se W Se Se W Se Se W Se Se W Se Se W Se Se W Se Se W Se Se W Se Ga Sb Sb Sb Sb Ga Ga Ga Ga Sb Sb Sb Sb Ga Ga Ga Ga Sb Sb Sb Sb Ga Ga Ga Ga Sb Sb Sb Sb Ga Ga Ga Ga Sb Sb Sb Sb Ga Ga Ga Ga Sb Sb Sb Sb Ga Ga Ga Ga Sb Sb Sb Sb Ga Ga Ga", "substrate_atoms": 84, "positions_from_the_learned_potential_A": [[-3.29, -1.91, 7.5], [-4.95, -0.96, 9.16], [-3.3, -1.91, 10.82], [-4.95, -0.95, 14.14], [-3.3, -1.9, 15.8], [-4.95, -0.95, 17.47], [-3.3, -1.9, 20.68], [-4.95, -0.95, 22.34], [-3.3, -1.9, 24.01], [-4.97, -0.95, 27.31], [-3.32, -1.89, 28.99], [-4.99, -0.94, 30.64], [-4.94, 0.95, 7.5], [-6.59, 1.9, 9.16], [-4.95, 0.95, 10.82], [-6.6, 1.9, 14.14], [-4.95, 0.95, 15.8], [-6.6, 1.9, 17.47], [-4.95, 0.95, 20.68], [-6.6, 1.9, 22.34], [-4.95, 0.95, 24.01], [-6.62, 1.91, 27.31], [-4.97, 0.96, 28.97], [-6.61, 1.92, 30.64], [-1.64, 0.95, 7.5], [-3.3, 1.9, 9.16], [-1.65, 0.95, 10.82], [-3.3, 1.9, 14.14], [-1.65, 0.95, 15.8], [-3.3, 1.9, 17.47], [-1.65, 0.95, 20.68], [-3.3, 1.9, 22.34], [-1.65, 0.95, 24.01], [-3.32, 1.91, 27.31], [-1.67, 0.96, 28.97], [-3.32, 1.9, 30.64], [-3.29, 3.8, 7.5], [-4.95, 4.76, 9.16], [-3.3, 3.8, 10.82], [-4.95, 4.76, 14.14], [-3.3, 3.81, 15.8], [-4.95, 4.76, 17.47], [-3.3, 3.81, 20.68], [-4.95, 4.76, 22.34], [-3.3, 3.81, 24.01], [-4.96, 4.78, 27.32], [-3.33, 3.81, 28.99], [-4.99, 4.78, 30.64], [-6.59, 3.8, 7.5], [-6.59, -3.82, 9.16], [-6.59, 3.8, 10.82], [-6.6, -3.81, 14.14], [-6.6, 3.81, 15.8], [-6.6, -3.81, 17.47], [-6.6, 3.81, 20.68], [-6.6, -3.81, 22.34], [-6.6, 3.81, 24.01], [-6.62, -3.8, 27.3], [-6.62, 3.82, 28.96], [-6.62, -3.81, 30.61], [-6.59, -1.91, 7.5], [-1.65, 4.76, 9.16], [-6.59, -1.91, 10.82], [-1.65, 4.76, 14.14], [-6.6, -1.9, 15.8], [-1.65, 4.76, 17.47], [-6.6, -1.9, 20.68], [-1.65, 4.76, 22.34], [-6.6, -1.9, 24.01], [-1.68, 4.77, 27.32], [-6.62, -1.9, 28.97], [-1.67, 4.74, 30.64], [-1.64, 6.66, 7.5], [-1.65, -0.96, 9.16], [-1.65, 6.66, 10.82], [-1.65, -0.95, 14.14], [-1.65, 6.67, 15.8], [-1.65, -0.95, 17.47], [-1.65, 6.67, 20.68], [-1.65, -0.95, 22.34], [-1.65, 6.67, 24.01], [-1.67, -0.96, 27.32], [-1.66, 6.67, 28.99], [-1.65, -0.94, 30.64], [-0.9, -0.5, 56.5], [-7.54, 0.51, 55.11], [-6.69, -3.89, 55.13], [-3.29, -0.96, 55.11], [-4.19, 3.31, 55.59], [-4.97, 1.08, 54.43], [-4.09, -3.47, 54.43], [-0.88, -0.48, 53.9], [-1.87, 3.76, 54.43], [-5.02, 0.94, 51.7], [-4.19, -3.34, 51.71], [-0.89, -0.49, 51.39], [-1.71, 3.8, 51.7], [-2.54, 1.42, 50.77], [-3.36, 5.71, 50.77], [-6.66, 2.85, 50.77], [-5.84, -1.44, 50.77], [-2.54, 1.42, 48.12], [-3.36, 5.7, 48.12], [-6.66, 2.85, 48.12], [-5.84, -1.44, 48.12], [-6.66, -3.82, 47.26], [-7.49, 0.47, 47.26], [-4.19, 3.32, 47.26], [-3.36, -0.96, 47.26], [-6.66, -3.82, 44.61], [-7.49, 0.47, 44.61], [-4.19, 3.32, 44.61], [-3.36, -0.96, 44.61], [-4.19, -3.34, 43.75], [-5.01, 0.94, 43.75], [-1.71, 3.8, 43.75], [-0.89, -0.49, 43.75], [-4.19, -3.34, 41.1], [-5.01, 0.94, 41.1], [-1.71, 3.8, 41.1], [-0.89, -0.49, 41.1], [-3.36, 5.71, 40.23], [-2.54, 1.42, 40.23], [-5.84, -1.44, 40.23], [-6.66, 2.85, 40.23], [-3.37, 5.71, 37.58], [-2.54, 1.42, 37.6], [-5.84, -1.43, 37.6], [-6.66, 2.85, 37.6], [-7.49, 0.48, 36.69], [-6.66, -3.81, 36.76], [-3.37, -0.96, 36.69], [-4.18, 3.32, 36.68], [-7.19, 0.56, 34.04], [-6.67, -3.82, 34.08], [-3.59, -0.75, 34.03], [-4.26, 3.03, 34.03], [-3.99, -3.33, 33.79], [-0.98, -0.66, 33.78], [-1.82, 3.97, 33.78]], "relaxed_positions_A": [[-3.29, -1.91, 7.5], [-4.95, -0.96, 9.16], [-3.3, -1.91, 10.82], [-4.95, -0.95, 14.14], [-3.3, -1.9, 15.8], [-4.95, -0.95, 17.47], [-3.3, -1.9, 20.68], [-4.95, -0.95, 22.34], [-3.3, -1.9, 24.01], [-4.96, -0.95, 27.25], [-3.32, -1.9, 28.92], [-4.98, -0.95, 30.58], [-4.94, 0.95, 7.5], [-6.59, 1.9, 9.16], [-4.95, 0.95, 10.82], [-6.6, 1.9, 14.14], [-4.95, 0.95, 15.8], [-6.6, 1.9, 17.47], [-4.95, 0.95, 20.68], [-6.6, 1.9, 22.34], [-4.95, 0.95, 24.01], [-6.62, 1.9, 27.25], [-4.97, 0.95, 28.92], [-6.61, 1.92, 30.58], [-1.64, 0.95, 7.5], [-3.3, 1.9, 9.16], [-1.65, 0.95, 10.82], [-3.3, 1.9, 14.14], [-1.65, 0.95, 15.8], [-3.3, 1.9, 17.47], [-1.65, 0.95, 20.68], [-3.3, 1.9, 22.34], [-1.65, 0.95, 24.01], [-3.32, 1.91, 27.25], [-1.67, 0.95, 28.91], [-3.31, 1.9, 30.58], [-3.29, 3.8, 7.5], [-4.95, 4.76, 9.16], [-3.3, 3.8, 10.82], [-4.95, 4.76, 14.14], [-3.3, 3.81, 15.8], [-4.95, 4.76, 17.47], [-3.3, 3.81, 20.68], [-4.95, 4.76, 22.34], [-3.3, 3.81, 24.01], [-4.96, 4.77, 27.25], [-3.32, 3.81, 28.92], [-4.98, 4.77, 30.59], [-6.59, 3.8, 7.5], [-6.59, -3.82, 9.16], [-6.59, 3.8, 10.82], [-6.6, -3.81, 14.14], [-6.6, 3.81, 15.8], [-6.6, -3.81, 17.47], [-6.6, 3.81, 20.68], [-6.6, -3.81, 22.34], [-6.6, 3.81, 24.01], [-6.62, -3.81, 27.24], [-6.62, 3.81, 28.91], [-6.62, -3.81, 30.56], [-6.59, -1.91, 7.5], [-1.65, 4.76, 9.16], [-6.59, -1.91, 10.82], [-1.65, 4.76, 14.14], [-6.6, -1.9, 15.8], [-1.65, 4.76, 17.47], [-6.6, -1.9, 20.68], [-1.65, 4.76, 22.34], [-6.6, -1.9, 24.01], [-1.67, 4.76, 27.25], [-6.62, -1.9, 28.9], [-1.67, 4.75, 30.58], [-1.64, 6.66, 7.5], [-1.65, -0.96, 9.16], [-1.65, 6.66, 10.82], [-1.65, -0.95, 14.14], [-1.65, 6.67, 15.8], [-1.65, -0.95, 17.47], [-1.65, 6.67, 20.68], [-1.65, -0.95, 22.34], [-1.65, 6.67, 24.01], [-1.66, -0.96, 27.25], [-1.66, 6.67, 28.92], [-1.66, -0.94, 30.59], [-0.89, -0.48, 56.56], [-7.53, 0.54, 55.17], [-6.68, -3.87, 55.19], [-3.28, -0.93, 55.17], [-4.18, 3.34, 55.65], [-4.96, 1.1, 54.49], [-4.08, -3.45, 54.49], [-0.87, -0.45, 53.96], [-1.86, 3.79, 54.48], [-5.01, 0.96, 51.76], [-4.18, -3.32, 51.76], [-0.88, -0.46, 51.45], [-1.7, 3.82, 51.76], [-2.53, 1.44, 50.83], [-3.36, 5.73, 50.83], [-6.65, 2.87, 50.83], [-5.83, -1.41, 50.83], [-2.53, 1.44, 48.18], [-3.36, 5.73, 48.18], [-6.65, 2.87, 48.18], [-5.83, -1.41, 48.18], [-6.65, -3.79, 47.32], [-7.48, 0.49, 47.32], [-4.18, 3.35, 47.32], [-3.36, -0.94, 47.32], [-6.65, -3.79, 44.67], [-7.48, 0.49, 44.67], [-4.18, 3.35, 44.67], [-3.36, -0.94, 44.67], [-4.18, -3.32, 43.81], [-5.01, 0.97, 43.81], [-1.71, 3.83, 43.81], [-0.88, -0.46, 43.81], [-4.18, -3.32, 41.16], [-5.01, 0.97, 41.16], [-1.71, 3.82, 41.16], [-0.88, -0.46, 41.16], [-3.36, 5.73, 40.29], [-2.53, 1.44, 40.29], [-5.83, -1.41, 40.29], [-6.65, 2.87, 40.29], [-3.37, 5.71, 37.63], [-2.54, 1.42, 37.65], [-5.84, -1.41, 37.65], [-6.65, 2.85, 37.65], [-7.49, 0.48, 36.73], [-6.66, -3.81, 36.83], [-3.37, -0.96, 36.74], [-4.19, 3.31, 36.73], [-7.19, 0.54, 34.05], [-6.65, -3.78, 34.14], [-3.54, -0.72, 34.06], [-4.32, 2.95, 34.05], [-3.97, -3.32, 33.96], [-0.94, -0.63, 33.95], [-1.87, 3.95, 33.96]], "largest_force_eV_per_A": 0.03}, "notes_on_the_results": {"warnings": ["GaSb's bare levels, and so the dipole, are those of its partly filled plane, and may be far from a real surface's. So may the line-up, where the crystals hardly bond."]}, "run_times": ["structure search with the learned potential PET-MAD and D3 (140 atoms): 176 s on 16 vCPUs (Intel Xeon).", "r²SCAN+rVV10 potentials and edges of a bulk crystal in our DFT code, 2 runs (2 to 6 atoms): 4 to 6 s each on 16 vCPUs (AMD EPYC).", "HSE06 band edges of a bulk crystal in our DFT code, 2 runs (2 to 6 atoms): 8 to 15 s each on 16 vCPUs (AMD EPYC).", "r²SCAN+rVV10 relaxation of a slab in our DFT code, 5 runs (56 to 140 atoms): 32 to 480 s each on 16 vCPUs (AMD EPYC, Intel Xeon).", "r²SCAN+rVV10 single point of a slab in our DFT code, 5 runs (56 to 140 atoms): 59 to 577 s each on 16 vCPUs (AMD EPYC, Intel Xeon)."]}